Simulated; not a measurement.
{"subject": "Diffusion of O along the Σ3 (112)[1-10] symmetric tilt boundary of Ir (fcc)", "series": ["Solutes and the host's own atoms diffusing along the Σ3 (112)[1-10] symmetric tilt boundary of Ir (fcc), in which the moving element changes", "Diffusion of O along grain boundaries of Ir (fcc), in which the boundary changes", "Diffusion of O along the Σ3 (112)[1-10] symmetric tilt boundary of metals, in which the host changes"], "method": "Plane-wave PAW r²SCAN, at a cutoff of 570 eV, with no spin–orbit coupling, zero-point energy, tunnelling or entropy. The periodic cell has 128 sites and one defect, 8.6 Å from its images. Its size is fixed, as are the atoms at its second boundary, 12.8 Å away. The perfect crystal's cell has 108 sites, and meshes that are about as dense. A learned potential proposed the defect's forms and the hops between them, some of several atoms at once, within about 4.5 Å of the boundary. An optimiser of ours then relaxed on r²SCAN's forces the forms that might be lowest, and the forms and saddles of the lowest routes, aiming at 0.03 eV/Å, on 5 k-points and with a Gaussian smearing of 0.25 eV. Those runs had no spin. Hops in which atoms pass from site to site in a ring round the cell were left out. Each relaxed hop was traced from end to end, in steps that move no atom by more than about 1 Å, so a short one may have no points but its ends and its top. No frequencies were calculated. Each energy is a single point on 31 k-points, with a search for lower electronic states, extrapolated from a smearing of 0.15 eV. There the program solves a few k-points and interpolates to the rest, and the search's trials take a coarser mesh. The other methods are such single points on r²SCAN's deciding structures, on 31 k-points, scaled to their own volume of Ir: PBEsol (510 eV, lengths × 0.9959) and RPBE (510 eV, lengths × 1.011). Lengths, charges and moments are r²SCAN's. A route is a chain of hops that carries O on without end, at least partly along the named direction, and its migration barrier is its highest point over that defect's lowest form. Each activation energy counts from the lowest state in its own cell, so where the boundary binds the mover it can have a higher one than the crystal and still carry more. An activation energy adds the cost of forming that defect from the lowest state of O in the same cell, with the host's atoms taken from or given to the perfect crystal. O was made to travel only as an interstitial.", "known_errors": "In random cases without a gap, a second search, twice as hard and on another potential, changed the easiest direction's value by 0.03 eV on average (2% of the mean value), and by over 0.1 eV in 4 of 32, and the other direction's by 0.02 eV on average (1% of the mean value), and by over 0.1 eV in 3 of 32. In tests, mostly of metals' grain boundaries, a new search in a cell of about twice the area changed the easiest direction's value by 0.15 eV on average (8% of the mean value), and by over 0.1 eV in 7 of 12, and the other direction's by 0.13 eV on average (6% of the mean value), and by over 0.1 eV in 3 of 11. One ordered boundary or interface at 0 K isn't a real one, which is more disordered and has many routes.", "lab_check": "This sort missed its lab check, of activation energies in metals. Differences between guests in one metal were off by 0.41 eV, or 148% of their measured size. Differences between metals' self-diffusion were off by 0.50 eV, or 54% of their measured size. Most guests' measurements are of the triple product, which includes segregation, and were compared with the route's top over the guest in the perfect crystal. The median of three of our higher-energy boundaries stood for a polycrystal. Each was taken in its easiest direction, though a real polycrystal needs the harder ones too.", "clean_boundary": {"method": "r²SCAN", "crystal": "fcc", "sigma": 3, "disorientation_deg": 60.0, "energy_J_m2": 0.97, "excess_volume_A": 0.23, "work_of_separation_J_m2": 4.98, "roomiest_hole_radius_A": 2.07, "roomiest_hole_radius_in_the_bulk_A": 1.92, "repeat_in_coincidence_cells": 1, "found_by": "A search of 2,336 trials on interatomic potentials, ranked by the learned PET-MAD, varied the grains' slide, the boundary's number of atoms and its repeat, at the crystal's composition. r²SCAN relaxed the lowest candidates, and this is the lowest of those that ended soundly, or the simplest that ties with it."}, "in_the_perfect_crystal": [{"defect": "O on a site", "searched": {"PET-MAD": {"starts": 5, "forms": 1}, "r²SCAN": {"forms": 1}}, "forms": [{"form": "A", "O": {"neighbours_A": {"Ir": [1.98, 1.98, 1.98]}, "next_atom_beyond_those_A": 2.99, "Voronoi_volume_A3": 13.6, "from_the_nearest_Ir_site_A": 1.2, "Bader_charge_e": -0.85}, "over_the_lowest_form_eV": {"r²SCAN": 0.0}}], "lowest_form_over_the_lowest_state_of_O_here_eV": {"r²SCAN": 0.0, "PBEsol": 0.0, "RPBE": 0.0}}, {"defect": "O as an interstitial", "searched": {"PET-MAD": {"starts": 23, "forms": 2, "paths": 8}, "r²SCAN": {"forms": 2, "paths": 2}}, "forms": [{"form": "A", "O": {"neighbours_A": {"Ir": [1.94, 1.94, 1.94, 1.94]}, "next_atom_beyond_those_A": 3.19, "Voronoi_volume_A3": 10.7, "Bader_charge_e": -0.95}, "over_the_lowest_form_eV": {"r²SCAN": 0.0}}, {"form": "B", "O": {"neighbours_A": {"Ir": [1.91, 1.92, 2.1, 2.11, 2.46, 2.48]}, "next_atom_beyond_those_A": 2.92, "Voronoi_volume_A3": 9.6, "Bader_charge_e": -0.93}, "over_the_lowest_form_eV": {"r²SCAN": 2.51}}], "lowest_form_over_the_lowest_state_of_O_here_eV": {"r²SCAN": 0.3, "PBEsol": 0.3, "RPBE": 0.42}, "main_hops": [{"hop": 1, "between_forms": ["A", "B"], "atoms_that_move_A": [["O", 1.28]], "O_at_the_top": {"neighbours_A": {"Ir": [1.91, 1.91, 1.91]}, "next_atom_beyond_those_A": 2.51, "Voronoi_volume_A3": 9.9, "Bader_charge_e": -0.94}, "top_over_its_two_ends_eV": {"r²SCAN": [2.56, 0.05]}, "top_over_the_lowest_form_eV": {"r²SCAN": 2.56}}], "lowest_route_in_any_direction": {"hops_in_a_repeat": 2, "repeat_A": 2.72, "highest_hop": 1, "migration_barrier_eV": {"r²SCAN": 2.56, "PBEsol": 2.35, "RPBE": 2.21}}}], "at_the_boundary": [{"defect": "O on a site", "searched": {"PET-MAD": {"starts": 22, "forms": 9}, "r²SCAN": {"forms": 4}}, "forms": [{"form": "A", "O": {"height_A": 0.19, "neighbours_A": {"Ir": [2.07, 2.07, 2.09, 2.14]}, "next_atom_beyond_those_A": 3.16, "Voronoi_volume_A3": 14.4, "from_the_nearest_Ir_site_A": 1.49, "Bader_charge_e": -0.89}, "over_the_lowest_form_eV": {"r²SCAN": 0.0}}, {"form": "B", "O": {"height_A": 1.06, "neighbours_A": {"Ir": [2.0, 2.02]}, "next_atom_beyond_those_A": 2.86, "Voronoi_volume_A3": 15.1, "from_the_nearest_Ir_site_A": 0.98, "Bader_charge_e": -0.8}, "over_the_lowest_form_eV": {"r²SCAN": 0.07}}], "lowest_form_over_the_lowest_state_of_O_here_eV": {"r²SCAN": 0.07, "PBEsol": 0.21, "RPBE": 0.01}}, {"defect": "O as an interstitial", "searched": {"PET-MAD": {"starts": 69, "forms": 21, "paths": 210}, "r²SCAN": {"forms": 5, "paths": 5, "further_tops_looked_at": 8}}, "forms": [{"form": "A", "O": {"height_A": 0.52, "neighbours_A": {"Ir": [1.89, 1.97, 2.02]}, "next_atom_beyond_those_A": 2.51, "Voronoi_volume_A3": 11.9, "Bader_charge_e": -0.91}, "over_the_lowest_form_eV": {"r²SCAN": 0.0}}, {"form": "B", "O": {"height_A": 1.12, "neighbours_A": {"Ir": [1.94, 1.95, 1.98, 2.35, 2.38]}, "next_atom_beyond_those_A": 2.95, "Voronoi_volume_A3": 10.9, "Bader_charge_e": -0.93}, "over_the_lowest_form_eV": {"r²SCAN": 0.89}}, {"form": "C", "O": {"height_A": 0.24, "neighbours_A": {"Ir": [1.89, 1.93, 1.93]}, "next_atom_beyond_those_A": 2.62, "Voronoi_volume_A3": 11.2, "Bader_charge_e": -0.9}, "over_the_lowest_form_eV": {"r²SCAN": 1.02}}], "lowest_form_over_the_lowest_state_of_O_here_eV": {"r²SCAN": 0.0, "PBEsol": 0.0, "RPBE": 0.0}, "main_hops": [{"hop": 1, "between_forms": ["A", "C"], "atoms_that_move_A": [["O", 1.6]], "O_at_the_top": {"height_A": 0.47, "neighbours_A": {"Ir": [1.96, 1.98, 2.13, 2.2]}, "next_atom_beyond_those_A": 2.57, "Voronoi_volume_A3": 10.8, "Bader_charge_e": -0.9}, "top_over_its_two_ends_eV": {"r²SCAN": [1.17, 0.16]}, "top_over_the_lowest_form_eV": {"r²SCAN": 1.17}}, {"hop": 2, "between_forms": ["A", "C"], "atoms_that_move_A": [["O", 1.6]], "O_at_the_top": {"height_A": 0.47, "neighbours_A": {"Ir": [1.96, 1.98, 2.13, 2.2]}, "next_atom_beyond_those_A": 2.57, "Voronoi_volume_A3": 10.8, "Bader_charge_e": -0.9}, "top_over_its_two_ends_eV": {"r²SCAN": [1.17, 0.16]}, "top_over_the_lowest_form_eV": {"r²SCAN": 1.17}}, {"hop": 3, "between_forms": ["A", "B"], "atoms_that_move_A": [["O", 1.77]], "O_at_the_top": {"height_A": 0.7, "neighbours_A": {"Ir": [1.94, 2.04, 2.16]}, "next_atom_beyond_those_A": 2.38, "Voronoi_volume_A3": 10.7, "Bader_charge_e": -0.9}, "top_over_its_two_ends_eV": {"r²SCAN": [1.23, 0.34]}, "top_over_the_lowest_form_eV": {"r²SCAN": 1.23}}, {"hop": 4, "between_forms": ["C", "B"], "atoms_that_move_A": [["O", 2.1]], "O_at_the_top": {"height_A": 0.39, "neighbours_A": {"Ir": [1.91, 1.91, 1.92]}, "next_atom_beyond_those_A": 2.4, "Voronoi_volume_A3": 10.9, "Bader_charge_e": -0.94}, "top_over_its_two_ends_eV": {"r²SCAN": [0.82, 0.95]}, "top_over_the_lowest_form_eV": {"r²SCAN": 1.84}}], "lowest_route_along_[1-10]": {"hops_in_a_repeat": 2, "repeat_A": {"[1-10]": 2.72, "[11-1]": 0.0}, "highest_hop": 1, "migration_barrier_eV": {"r²SCAN": 1.17, "PBEsol": 1.07, "RPBE": 1.01}}, "lowest_route_along_[11-1]": {"hops_in_a_repeat": 6, "repeat_A": {"[1-10]": 5.44, "[11-1]": 6.66}, "highest_hop": 4, "migration_barrier_eV": {"r²SCAN": 1.84, "PBEsol": 1.89, "RPBE": 1.66}}}], "result": {"in the perfect crystal": {"carried_in_r²SCAN_by": "O as an interstitial", "activation_energy_eV": {"r²SCAN": 2.86, "PBEsol": 2.65, "RPBE": 2.63}}, "along [1-10]": {"carried_in_r²SCAN_by": "O as an interstitial", "activation_energy_eV": {"r²SCAN": 1.17, "PBEsol": 1.07, "RPBE": 1.01}}, "along [11-1]": {"carried_in_r²SCAN_by": "O as an interstitial", "activation_energy_eV": {"r²SCAN": 1.84, "PBEsol": 1.89, "RPBE": 1.66}}, "segregation_energy_eV_negative_if_bound": {"r²SCAN": -0.65, "PBEsol": -0.87, "RPBE": -0.58}, "easiest_top_over_the_lowest_state_in_the_perfect_crystal_eV": {"r²SCAN": 0.52, "PBEsol": 0.2, "RPBE": 0.44}, "easiest_direction_less_the_perfect_crystal_eV": {"r²SCAN": -1.69, "PBEsol": -1.58, "RPBE": -1.62}, "agreement": "The methods agree on the sign. In r²SCAN, PBEsol and RPBE the activation energy is lower along the boundary. They span 0.11 eV, or 7% of the largest.", "with_the_segregation_energy_counted": {"about": "That difference plus the segregation energy is the change in the activation energy of the flux of O, while it's dilute and in equilibrium with the perfect crystal. A strongly bound one soon fills its sites, and then gains less.", "easiest_direction_less_the_perfect_crystal_eV": {"r²SCAN": -2.34, "PBEsol": -2.45, "RPBE": -2.19}, "agreement": "The methods agree on the sign. In r²SCAN, PBEsol and RPBE that flux has a lower activation energy along the boundary. They span 0.26 eV, or 11% of the largest."}, "log10_rates": {"about": "The common logarithm of (kT/h) exp(−E/kT), per second, with that activation energy as E. The prefactor is assumed, and entropies and correlation are left out, so it may be off by a few powers of ten.", "at_100_C": {"easiest direction": {"r²SCAN": -2.9, "PBEsol": -1.6, "RPBE": -0.8, "spread": 2.1}, "perfect crystal": {"r²SCAN": -25.7, "PBEsol": -22.9, "RPBE": -22.6, "spread": 3.1}}, "at_400_C": {"easiest direction": {"r²SCAN": 4.4, "PBEsol": 5.1, "RPBE": 5.6, "spread": 1.2}, "perfect crystal": {"r²SCAN": -8.3, "PBEsol": -6.7, "RPBE": -6.5, "spread": 1.8}}}}, "structures": {"of": "O as an interstitial, at the boundary, relaxed in r²SCAN", "cell_A": [[5.4376, 6.6597, 0.0], [-5.4376, 6.6597, 0.0], [0.0, 0.0, 25.5687]], "boundary_at_z_A": 12.78, "symbols": "Ir Ir Ir Ir Ir Ir Ir Ir Ir Ir Ir Ir Ir Ir Ir Ir Ir Ir Ir Ir Ir Ir Ir Ir Ir Ir Ir Ir Ir Ir Ir Ir Ir Ir Ir Ir Ir Ir Ir Ir Ir Ir Ir Ir Ir Ir Ir Ir Ir Ir Ir Ir Ir Ir Ir Ir Ir Ir Ir Ir Ir Ir Ir Ir Ir Ir Ir Ir Ir Ir Ir Ir Ir Ir Ir Ir Ir Ir Ir Ir Ir Ir Ir Ir Ir Ir Ir Ir Ir Ir Ir Ir Ir Ir Ir Ir Ir Ir Ir Ir Ir Ir Ir Ir Ir Ir Ir Ir Ir Ir Ir Ir Ir Ir Ir Ir Ir Ir Ir Ir Ir Ir Ir Ir Ir Ir Ir Ir O", "lowest_form_A": [[-0.68, 8.27, 0.54], [-2.04, 12.76, 1.37], [-2.04, 9.43, 24.2], [-0.68, 11.6, 25.03], [2.04, 1.61, 0.54], [0.68, 6.1, 1.37], [0.68, 2.77, 24.2], [2.04, 4.94, 25.03], [2.04, 8.27, 0.54], [0.68, 12.76, 1.37], [0.68, 9.43, 24.2], [2.04, 11.6, 25.03], [4.76, 8.27, 0.54], [3.4, 12.76, 1.37], [3.4, 9.43, 24.2], [4.76, 11.6, 25.03], [-0.68, 10.52, 2.0], [-2.04, 8.32, 2.83], [-0.68, 12.75, 3.69], [-2.04, 10.54, 4.38], [-0.68, 8.33, 5.2], [-2.04, 12.78, 6.02], [-0.68, 10.54, 6.72], [-2.04, 8.32, 7.54], [-0.68, 12.78, 8.36], [-2.04, 10.56, 9.05], [-0.67, 8.32, 9.88], [-2.04, 12.81, 10.71], [-0.64, 10.58, 11.32], [-2.04, 8.31, 12.11], [-2.04, 11.9, 13.22], [-0.69, 7.26, 14.16], [-2.04, 9.39, 15.11], [-0.68, 11.69, 15.64], [-2.04, 7.21, 16.52], [-0.66, 9.46, 17.26], [-2.04, 11.67, 18.02], [-0.68, 7.21, 18.84], [-2.04, 9.46, 19.56], [-0.68, 11.66, 20.37], [-2.04, 7.21, 21.19], [-0.68, 9.43, 21.88], [-2.04, 11.66, 22.74], [-0.68, 7.19, 23.57], [2.04, 3.86, 2.0], [0.68, 1.66, 2.83], [2.04, 6.09, 3.69], [0.68, 3.88, 4.38], [2.04, 1.67, 5.2], [0.68, 6.12, 6.01], [2.03, 3.88, 6.72], [0.67, 1.66, 7.54], [2.03, 6.12, 8.36], [0.67, 3.89, 9.05], [2.02, 1.66, 9.88], [0.67, 6.13, 10.76], [1.99, 3.92, 11.32], [0.68, 1.73, 12.22], [0.67, 5.08, 13.32], [2.05, 0.6, 14.16], [0.67, 2.82, 14.82], [2.03, 5.03, 15.64], [0.67, 0.58, 16.49], [2.01, 2.8, 17.26], [0.68, 5.0, 18.02], [2.04, 0.56, 18.84], [0.66, 2.79, 19.58], [2.04, 5.0, 20.37], [0.68, 0.56, 21.18], [2.04, 2.77, 21.88], [0.68, 5.0, 22.73], [2.04, 0.53, 23.57], [2.04, 10.52, 2.0], [0.68, 8.32, 2.83], [2.04, 12.76, 3.69], [0.68, 10.54, 4.38], [2.04, 8.33, 5.19], [0.68, 12.78, 6.01], [2.04, 10.54, 6.73], [0.68, 8.32, 7.54], [2.04, 12.76, 8.36], [0.68, 10.55, 9.05], [2.04, 8.34, 9.92], [0.68, 12.79, 10.76], [2.05, 10.56, 11.4], [0.67, 8.39, 12.23], [0.68, 11.74, 13.32], [2.02, 7.26, 14.17], [0.68, 9.48, 14.82], [2.03, 11.67, 15.64], [0.68, 7.24, 16.49], [2.04, 9.46, 17.21], [0.68, 11.66, 18.02], [2.04, 7.22, 18.83], [0.7, 9.45, 19.58], [2.04, 11.66, 20.36], [0.68, 7.22, 21.18], [2.04, 9.43, 21.89], [0.68, 11.66, 22.73], [2.04, 7.19, 23.57], [4.76, 10.52, 2.0], [3.4, 8.32, 2.83], [4.76, 12.76, 3.69], [3.4, 10.54, 4.37], [4.75, 8.33, 5.19], [3.4, 12.77, 6.01], [4.76, 10.54, 6.73], [3.4, 8.32, 7.54], [4.75, 12.76, 8.36], [3.4, 10.54, 9.06], [4.75, 8.34, 9.92], [3.4, 12.78, 10.74], [4.74, 10.56, 11.4], [3.4, 8.38, 12.23], [3.39, 11.74, 13.32], [4.77, 7.26, 14.17], [3.4, 9.48, 14.8], [4.76, 11.67, 15.64], [3.4, 7.24, 16.49], [4.75, 9.46, 17.21], [3.4, 11.66, 18.02], [4.76, 7.22, 18.83], [3.4, 9.44, 19.56], [4.76, 11.66, 20.36], [3.4, 7.21, 21.19], [4.75, 9.43, 21.89], [3.4, 11.66, 22.74], [4.76, 7.19, 23.57], [-2.04, 9.94, 13.31]], "top_of_the_easiest_route_A": [[-0.68, 8.27, 0.54], [-2.04, 12.76, 1.37], [-2.04, 9.43, 24.2], [-0.68, 11.6, 25.03], [2.04, 1.61, 0.54], [0.68, 6.1, 1.37], [0.68, 2.77, 24.2], [2.04, 4.94, 25.03], [2.04, 8.27, 0.54], [0.68, 12.76, 1.37], [0.68, 9.43, 24.2], [2.04, 11.6, 25.03], [4.76, 8.27, 0.54], [3.4, 12.76, 1.37], [3.4, 9.43, 24.2], [4.76, 11.6, 25.03], [-0.68, 10.52, 2.0], [-2.04, 8.32, 2.84], [-0.68, 12.74, 3.69], [-2.05, 10.52, 4.39], [-0.69, 8.31, 5.2], [-2.05, 12.75, 6.01], [-0.69, 10.52, 6.74], [-2.05, 8.3, 7.54], [-0.69, 12.75, 8.36], [-2.06, 10.52, 9.05], [-0.69, 8.26, 9.88], [-2.06, 12.78, 10.68], [-0.71, 10.46, 11.29], [-2.07, 8.26, 12.19], [-2.16, 12.0, 13.2], [-0.68, 7.26, 14.17], [-2.01, 9.46, 14.92], [-0.67, 11.75, 15.72], [-2.03, 7.28, 16.5], [-0.66, 9.49, 17.24], [-2.04, 11.7, 18.03], [-0.68, 7.24, 18.85], [-2.04, 9.47, 19.56], [-0.68, 11.68, 20.37], [-2.04, 7.22, 21.19], [-0.68, 9.44, 21.88], [-2.04, 11.67, 22.74], [-0.68, 7.19, 23.57], [2.04, 3.86, 2.0], [0.68, 1.66, 2.83], [2.03, 6.08, 3.69], [0.67, 3.86, 4.38], [2.03, 1.65, 5.2], [0.67, 6.09, 6.01], [2.02, 3.86, 6.73], [0.67, 1.64, 7.54], [2.02, 6.08, 8.35], [0.66, 3.86, 9.06], [2.01, 1.62, 9.9], [0.66, 6.07, 10.73], [2.01, 3.85, 11.39], [0.68, 1.69, 12.23], [0.68, 5.1, 13.32], [2.03, 0.58, 14.17], [0.71, 2.86, 14.79], [2.04, 5.04, 15.64], [0.69, 0.62, 16.51], [2.05, 2.83, 17.2], [0.69, 5.03, 18.02], [2.05, 0.58, 18.85], [0.68, 2.81, 19.56], [2.04, 5.02, 20.37], [0.68, 0.57, 21.19], [2.04, 2.78, 21.88], [0.68, 5.0, 22.74], [2.04, 0.54, 23.57], [2.04, 10.52, 2.0], [0.68, 8.32, 2.83], [2.04, 12.74, 3.68], [0.68, 10.52, 4.38], [2.03, 8.31, 5.2], [0.67, 12.75, 6.01], [2.04, 10.52, 6.73], [0.67, 8.3, 7.54], [2.02, 12.73, 8.36], [0.67, 10.52, 9.07], [2.03, 8.29, 9.91], [0.66, 12.75, 10.75], [2.02, 10.52, 11.42], [0.68, 8.3, 12.21], [0.71, 11.76, 13.39], [2.02, 7.3, 14.22], [0.73, 9.48, 14.92], [2.07, 11.7, 15.67], [0.68, 7.27, 16.51], [2.06, 9.48, 17.23], [0.69, 11.7, 18.03], [2.04, 7.24, 18.85], [0.69, 9.47, 19.56], [2.04, 11.68, 20.36], [0.68, 7.23, 21.19], [2.05, 9.44, 21.88], [0.68, 11.66, 22.74], [2.04, 7.2, 23.57], [4.76, 10.52, 2.0], [3.4, 8.32, 2.83], [4.75, 12.74, 3.68], [3.4, 10.52, 4.38], [4.75, 8.31, 5.2], [3.39, 12.75, 6.02], [4.75, 10.51, 6.74], [3.39, 8.3, 7.54], [4.74, 12.74, 8.35], [3.38, 10.52, 9.08], [4.75, 8.31, 9.92], [3.38, 12.73, 10.73], [4.74, 10.52, 11.43], [3.39, 8.34, 12.23], [3.38, 11.74, 13.33], [4.77, 7.3, 14.21], [3.41, 9.51, 14.81], [4.77, 11.69, 15.64], [3.41, 7.27, 16.52], [4.77, 9.49, 17.21], [3.41, 11.7, 18.01], [4.76, 7.24, 18.85], [3.41, 9.47, 19.56], [4.76, 11.68, 20.36], [3.4, 7.23, 21.19], [4.76, 9.44, 21.89], [3.4, 11.66, 22.74], [4.76, 7.2, 23.57], [-0.97, 10.45, 13.25]]}, "run_times": ["search for forms and paths on the learned potential PET-MAD, 15 runs (108 to 129 atoms): 2 to 1,779 s each on 8 vCPUs (AMD EPYC, Intel Xeon).", "search for forms and paths on the learned potential PET-MAD (129 atoms): 1,598 s on 16 vCPUs (AMD EPYC).", "r²SCAN relaxations of forms, paths and saddles in the DFT code, 19 runs (128 to 129 atoms): 99 to 2,269 s each on 16 vCPUs (AMD EPYC, Intel Xeon).", "r²SCAN single point, with a search for lower electronic states, in the DFT code, 3 runs (108 to 128 atoms): 643 to 2,643 s each on 16 vCPUs (Intel Xeon 6975P-C, Intel Xeon Platinum 8488C).", "PBEsol stresses of the perfect crystal, for its lattice, in the DFT code (1 atoms): 5 s on 16 vCPUs (AMD EPYC).", "PBEsol single point, with a search for lower electronic states, in the DFT code, 3 runs (109 to 128 atoms): 147 to 2,006 s each on 16 vCPUs (AMD EPYC 9755, Intel Xeon).", "RPBE stresses of the perfect crystal, for its lattice, in the DFT code (1 atoms): 5 s on 16 vCPUs (AMD EPYC).", "RPBE single point, with a search for lower electronic states, in the DFT code, 3 runs (109 to 128 atoms): 209 to 547 s each on 16 vCPUs (AMD EPYC, AMD EPYC 9755, Intel Xeon).", "r²SCAN single point, with a search for lower electronic states, in the DFT code, 10 runs (109 to 129 atoms): 42 to 63 s each on one H100.", "PBEsol single point, with a search for lower electronic states, in the DFT code, 5 runs (108 to 129 atoms): 26 to 29 s each on one H100.", "RPBE single point, with a search for lower electronic states, in the DFT code, 5 runs (108 to 129 atoms): 26 to 31 s each on one H100.", "r²SCAN single point, with a search for lower electronic states, in the DFT code, 2 runs (108 to 128 atoms): 49 to 52 s each on one H200.", "r²SCAN relaxations of forms, paths and saddles in the DFT code, 5 runs (108 to 109 atoms): 278 to 2,405 s each on 8 vCPUs (AMD EPYC, Intel Xeon).", "PBEsol single point, with a search for lower electronic states, in the DFT code (108 atoms): 22 s on one H200.", "RPBE single point, with a search for lower electronic states, in the DFT code (108 atoms): 22 s on one H200."]}